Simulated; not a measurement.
{"series": "The slip by 1/2[1 -1 0] on (1 1 1), in the shuffle set in zinc-blende AlAs, by biaxial strain", "what_changes": "the biaxial strain", "about": "These values are gathered from the members' own records, and the series may have further members that aren't given here. A pair of members is compared in the methods that have both. The methods disagree on it if two put it in opposite orders, each by more than any stated margin, and it's otherwise too close to tell if one is within that margin. Signs are counted likewise. A percentage is null where the mean size is within the margin. Agreement between methods doesn't show that they're right.", "quantities": [{"quantity": "the highest energy on the straight path, in mJ/m²", "methods_and_checks": [{"for": ["−2% of biaxial strain", "+2% of biaxial strain"], "about": "r²SCAN relaxed a member in the DFT code, with plane waves and PAW, and any other functional is a single point on that structure, scaled to its own volume but for HSE06 and TASK. The strain lies in the fault's plane, and the crystal is free along the normal. The energy of slip hasn't been checked against measurements. The effect of strain or of carriers hasn't been checked against measurements."}, {"for": ["none"], "about": "r²SCAN relaxed a member in the DFT code, with plane waves and PAW, and any other functional is a single point on that structure, scaled to its own volume but for HSE06 and TASK. The energy of slip hasn't been checked against measurements."}], "members": [{"member": "−2% of biaxial strain", "r2SCAN": 1188.0, "HSE06": 1162.0, "PBEsol": 943.0, "LDA": 980.0}, {"member": "none", "r2SCAN": 1260.0, "HSE06": 1240.0, "PBEsol": 1026.0, "LDA": 1064.0}, {"member": "+2% of biaxial strain", "r2SCAN": 1315.0, "HSE06": 1301.0, "PBEsol": 1090.0, "LDA": 1129.0}], "agreement": {"margin": 5.0, "all methods": {"on_each_member's_sign": {"agree": 3, "disagree": 0}, "on_each_pair's_order": {"agree": 3, "disagree": 0}}, "HSE06 against r2SCAN": {"on_each_member's_sign": {"agree": 3, "disagree": 0}, "on_each_pair's_order": {"agree": 3, "disagree": 0}, "mean_difference": -20.0, "mean_absolute_difference_as_percent_of_the_mean_size": 1.6, "mean_absolute_difference_in_changes_between_members_as_percent_of_their_mean_size": 9.4}, "PBEsol against r2SCAN": {"on_each_member's_sign": {"agree": 3, "disagree": 0}, "on_each_pair's_order": {"agree": 3, "disagree": 0}, "mean_difference": -235.0, "mean_absolute_difference_as_percent_of_the_mean_size": 18.7, "mean_absolute_difference_in_changes_between_members_as_percent_of_their_mean_size": 15.7}, "LDA against r2SCAN": {"on_each_member's_sign": {"agree": 3, "disagree": 0}, "on_each_pair's_order": {"agree": 3, "disagree": 0}, "mean_difference": -197.0, "mean_absolute_difference_as_percent_of_the_mean_size": 15.7, "mean_absolute_difference_in_changes_between_members_as_percent_of_their_mean_size": 17.3}}}, {"quantity": "the highest energy on the path that relaxes sideways, in mJ/m²", "methods_and_checks": [{"for": ["−2% of biaxial strain", "+2% of biaxial strain"], "about": "r²SCAN relaxed a member in the DFT code, with plane waves and PAW, and any other functional is a single point on that structure, scaled to its own volume but for HSE06 and TASK. The strain lies in the fault's plane, and the crystal is free along the normal. The energy of slip hasn't been checked against measurements. The effect of strain or of carriers hasn't been checked against measurements."}, {"for": ["none"], "about": "r²SCAN relaxed a member in the DFT code, with plane waves and PAW, and any other functional is a single point on that structure, scaled to its own volume but for HSE06 and TASK. The energy of slip hasn't been checked against measurements."}], "members": [{"member": "−2% of biaxial strain", "r2SCAN": 1076.0, "HSE06": 1049.0, "PBEsol": 829.0, "LDA": 861.0}, {"member": "none", "r2SCAN": 1148.0, "HSE06": 1127.0, "PBEsol": 912.0, "LDA": 946.0}, {"member": "+2% of biaxial strain", "r2SCAN": 1203.0, "HSE06": 1187.0, "PBEsol": 976.0, "LDA": 1011.0}], "agreement": {"margin": 5.0, "all methods": {"on_each_member's_sign": {"agree": 3, "disagree": 0}, "on_each_pair's_order": {"agree": 3, "disagree": 0}}, "HSE06 against r2SCAN": {"on_each_member's_sign": {"agree": 3, "disagree": 0}, "on_each_pair's_order": {"agree": 3, "disagree": 0}, "mean_difference": -21.3, "mean_absolute_difference_as_percent_of_the_mean_size": 1.9, "mean_absolute_difference_in_changes_between_members_as_percent_of_their_mean_size": 8.7}, "PBEsol against r2SCAN": {"on_each_member's_sign": {"agree": 3, "disagree": 0}, "on_each_pair's_order": {"agree": 3, "disagree": 0}, "mean_difference": -237.0, "mean_absolute_difference_as_percent_of_the_mean_size": 20.7, "mean_absolute_difference_in_changes_between_members_as_percent_of_their_mean_size": 15.7}, "LDA against r2SCAN": {"on_each_member's_sign": {"agree": 3, "disagree": 0}, "on_each_pair's_order": {"agree": 3, "disagree": 0}, "mean_difference": -203.0, "mean_absolute_difference_as_percent_of_the_mean_size": 17.8, "mean_absolute_difference_in_changes_between_members_as_percent_of_their_mean_size": 18.1}}}]}